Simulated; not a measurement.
{"solid": "Ta3O8", "about": "A crystal that was tested as a rival to conductors in their atomic layer deposition. It may be unstable, or no solid at these temperatures. It was relaxed from a database's structure, with no shaking. No other forms were searched, so this needn't be the lowest or the usual one.", "method": "Plane-wave PAW DFT, with no Hubbard U or spin–orbit coupling. rev-vdW-DF2 made the structures, and the other functionals are single points on those. Each energy had a search for lower electronic states, and is extrapolated to no smearing. optB88-vdW is close kin to rev-vdW-DF2, so their agreement shows little, and RPBE has no dispersion, which leaves layered and molecular crystals strained or unbound. Every functional's thermal terms come from rev-vdW-DF2's harmonic phonons (by phonopy), at a fixed volume, with no electronic, magnetic or configurational entropy. Melting, sublimation and other changes of phase are ignored.", "lab_check": "This sort of solid hasn't been checked against measurements here.", "formation_in_eV_an_atom": {"from": "solid Ta and O₂ as an ideal gas at 1 bar", "static_energy": {"rev-vdW-DF2": -2.776, "r²SCAN+rVV10": -2.887, "optB88-vdW": -2.885, "RPBE": -2.486}, "agreement_on_that": "The methods agree on the sign, and range over 0.40 eV an atom, or 15% of their mean.", "enthalpy_at_298_K": {"rev-vdW-DF2": -2.766, "r²SCAN+rVV10": -2.878, "optB88-vdW": -2.875, "RPBE": -2.477}, "free_energy_at_200_°C": {"rev-vdW-DF2": -2.458, "r²SCAN+rVV10": -2.57, "optB88-vdW": -2.567, "RPBE": -2.169}, "free_energy_at_300_°C": {"rev-vdW-DF2": -2.395, "r²SCAN+rVV10": -2.506, "optB88-vdW": -2.504, "RPBE": -2.105}, "free_energy_at_400_°C": {"rev-vdW-DF2": -2.332, "r²SCAN+rVV10": -2.444, "optB88-vdW": -2.441, "RPBE": -2.043}}, "in_rev-vdW-DF2": {"space_group": "Pmma (51)", "volume_in_Å³_an_atom": 13.6, "shortest_distances_in_Å": {"O–O": 2.419, "O–Ta": 1.906, "Ta–Ta": 3.33}, "structure": {"cell": {"a_Å": 16.92, "b_Å": 3.9, "c_Å": 9.072, "alpha": 90.0, "beta": 90.0, "gamma": 90.0}, "fractional_positions": "Ta 0.2500 0.0000 0.6914; Ta 0.7500 0.0000 0.3086; Ta 0.3704 0.0000 0.4010; Ta 0.6296 0.0000 0.5990; Ta 0.1296 0.0000 0.4010; Ta 0.8704 0.0000 0.5990; Ta 0.4407 0.0000 0.8154; Ta 0.5593 0.0000 0.1846; Ta 0.0593 0.0000 0.8154; Ta 0.9407 0.0000 0.1846; Ta 0.2500 0.0000 0.0587; Ta 0.7500 0.0000 0.9413; O 0.2500 0.0000 0.4632; O 0.7500 0.0000 0.5368; O 0.3677 0.0000 0.6255; O 0.6323 0.0000 0.3745; O 0.1323 0.0000 0.6255; O 0.8677 0.0000 0.3745; O 0.3250 0.0000 0.8799; O 0.6750 0.0000 0.1201; O 0.1750 0.0000 0.8799; O 0.8250 0.0000 0.1201; O 0.3327 0.0000 0.2014; O 0.6673 0.0000 0.7986; O 0.1673 0.0000 0.2014; O 0.8327 0.0000 0.7986; O 0.2500 0.5000 0.6976; O 0.7500 0.5000 0.3024; O 0.4782 0.0000 0.3331; O 0.5218 0.0000 0.6669; O 0.0218 0.0000 0.3331; O 0.9782 0.0000 0.6669; O 0.3719 0.5000 0.4148; O 0.6281 0.5000 0.5852; O 0.1281 0.5000 0.4148; O 0.8719 0.5000 0.5852; O 0.5000 0.0000 0.0000; O 0.0000 0.0000 0.0000; O 0.4368 0.5000 0.8227; O 0.5632 0.5000 0.1773; O 0.0632 0.5000 0.8227; O 0.9368 0.5000 0.1773; O 0.2500 0.5000 0.0480; O 0.7500 0.5000 0.9520"}, "phonons": {"atoms_in_the_supercell": 132, "highest_in_cm⁻¹_with_no_LO–TO_splitting": 966, "zero_point_energy_in_eV_an_atom": 0.062, "entropy_at_298_K_in_J/K_a_mole_of_formula_units": 251.0}}, "moments_in_μB": {"rev-vdW-DF2": {"largest_on_an_atom": 0.17, "net_a_formula_unit": 0.79}, "r²SCAN+rVV10": {"largest_on_an_atom": 0.22, "net_a_formula_unit": 1.0}, "optB88-vdW": {"largest_on_an_atom": 0.18, "net_a_formula_unit": 0.83}, "RPBE": {"largest_on_an_atom": 0.19, "net_a_formula_unit": 0.87}}, "doubts": ["Only collinear magnetic orders that fit this cell were searched. Without a U these functionals describe such a salt's open d shells poorly."], "run_times": ["rev-vdW-DF2 relaxation of a crystal (44 atoms): 20 s on 16 vCPUs (AMD EPYC).", "rev-vdW-DF2 single point, with a search for lower electronic states (44 atoms): 74 s on 16 vCPUs (AMD EPYC).", "r²SCAN+rVV10 single point, with a search for lower electronic states (44 atoms): 173 s on 16 vCPUs (AMD EPYC).", "optB88-vdW single point, with a search for lower electronic states (44 atoms): 89 s on 16 vCPUs (AMD EPYC).", "RPBE single point, with a search for lower electronic states (44 atoms): 63 s on 16 vCPUs (AMD EPYC).", "rev-vdW-DF2 forces for phonopy's finite displacements, in the DFT code (132 atoms): 2,460 s on 16 vCPUs (AMD EPYC)."]}